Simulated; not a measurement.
{"material": "CoGe", "structure_type": "space group C2/m", "space_group": "C2/m (12)", "method": "Plane-wave PAW DFT, on a perfect, fully ordered crystal. r²SCAN, PBEsol and RPBE each relaxed it at 0 K within its space group, and searched its primitive cell for a lower electronic or magnetic state. Each keeps its own lattice. The main method is r²SCAN, whose lattice and moments any further method takes, with no such search. Spin–orbit coupling is left out unless it's named. The values are thermal means at 295 K over the interpolated bands' Fermi surface, of both spins. ρλ is the resistivity times the mean free path if every state has the same path, and at equal specularity and reflection a lower one usually means that walls and grain boundaries cost less. Its mean is that of the mean conductivity. The ballistic conductance is per area of the named plane. Sheets are counted in the double-zone scheme where the space group sticks bands together. A separate HSE06 run did search for a lower state, and the doubts give its result. These values have no lab check of their own.", "conventional_cell_by_method": {"r²SCAN": {"a_A": 11.6072, "b_A": 3.7146, "c_A": 4.8719, "beta_deg": 99.38}, "PBEsol": {"a_A": 11.5224, "b_A": 3.7145, "c_A": 4.8635, "beta_deg": 99.68}, "RPBE": {"a_A": 11.8222, "b_A": 3.7894, "c_A": 4.9626, "beta_deg": 99.42}}, "primitive_cell_in_r²SCAN": {"vectors_A": [[5.8036, -1.8573, 0.0], [5.8036, 1.8573, 0.0], [-0.7943, 0.0, 4.8067]], "fractional_sites": [["Co", 0.0, 0.0, 0.0], ["Co", 0.0, 0.0, 0.5], ["Co", 0.1955, 0.1955, 0.3254], ["Co", 0.8045, 0.8045, 0.6746], ["Ge", 0.1838, 0.1838, 0.8181], ["Ge", 0.8162, 0.8162, 0.1819], ["Ge", 0.431, 0.431, 0.7194], ["Ge", 0.569, 0.569, 0.2806]]}, "doubts": ["Some of these results are doubtful; see the notes after them."], "by_method": {"r²SCAN": {"rho_lambda_1e-16_ohm_m2": {"xx, along a": 32.9, "yy, along b": 6.05, "zz": 18.5, "xz": 0.56, "mean": 12.0}, "ballistic_conductance_1e15_S_m2": {"(001)": 0.433, "(100)": 0.337, "(010)": 0.944, "(110)": 0.904, "(101)": 0.42, "(011)": 0.833, "(111)": 0.799, "mean over all planes": 0.624}, "area_of_both_spins_per_A2": 25.4, "mean_speed_1e5_m_s": 4.82, "states_per_eV_and_atom": 0.478}, "PBEsol": {"rho_lambda_1e-16_ohm_m2": {"xx, along a": 28.1, "yy, along b": 5.97, "zz": 18.7, "xz": 0.489, "mean": 11.7}, "ballistic_conductance_1e15_S_m2": {"(001)": 0.442, "(100)": 0.375, "(010)": 0.961, "(110)": 0.925, "(101)": 0.424, "(011)": 0.845, "(111)": 0.81, "mean over all planes": 0.642}, "area_of_both_spins_per_A2": 26.2, "mean_speed_1e5_m_s": 4.48, "states_per_eV_and_atom": 0.546}, "RPBE": {"rho_lambda_1e-16_ohm_m2": {"xx, along a": 32.8, "yy, along b": 6.29, "zz": 19.2, "xz": 1.21, "mean": 12.4}, "ballistic_conductance_1e15_S_m2": {"(001)": 0.422, "(100)": 0.335, "(010)": 0.91, "(110)": 0.873, "(101)": 0.404, "(011)": 0.804, "(111)": 0.77, "mean over all planes": 0.605}, "area_of_both_spins_per_A2": 24.6, "mean_speed_1e5_m_s": 4.25, "states_per_eV_and_atom": 0.566}, "r²SCAN with spin–orbit coupling": {"rho_lambda_1e-16_ohm_m2": {"xx, along a": 33.8, "yy, along b": 6.05, "zz": 18.6, "xz": 0.586, "mean": 12.1}, "ballistic_conductance_1e15_S_m2": {"(001)": 0.43, "(100)": 0.331, "(010)": 0.943, "(110)": 0.903, "(101)": 0.416, "(011)": 0.832, "(111)": 0.797, "mean over all planes": 0.622}, "area_of_both_spins_per_A2": 25.3, "mean_speed_1e5_m_s": 4.77, "states_per_eV_and_atom": 0.479}, "LAK": {"rho_lambda_1e-16_ohm_m2": {"xx, along a": 35.8, "yy, along b": 6.03, "zz": 18.5, "xz": -0.0891, "mean": 12.1}, "ballistic_conductance_1e15_S_m2": {"(001)": 0.429, "(100)": 0.319, "(010)": 0.943, "(110)": 0.903, "(101)": 0.419, "(011)": 0.831, "(111)": 0.798, "mean over all planes": 0.619}, "area_of_both_spins_per_A2": 25.2, "mean_speed_1e5_m_s": 4.93, "states_per_eV_and_atom": 0.455}, "TASK": {"rho_lambda_1e-16_ohm_m2": {"xx, along a": 31.6, "yy, along b": 6.05, "zz": 18.6, "xz": 0.727, "mean": 12.0}, "ballistic_conductance_1e15_S_m2": {"(001)": 0.433, "(100)": 0.344, "(010)": 0.945, "(110)": 0.906, "(101)": 0.419, "(011)": 0.834, "(111)": 0.8, "mean over all planes": 0.627}, "area_of_both_spins_per_A2": 25.6, "mean_speed_1e5_m_s": 4.97, "states_per_eV_and_atom": 0.471}, "HSE06": {"rho_lambda_1e-16_ohm_m2": {"xx, along a": 43.6, "yy, along b": 6.0, "zz": 17.9, "xz": 0.869, "mean": 12.2}, "ballistic_conductance_1e15_S_m2": {"(001)": 0.445, "(100)": 0.286, "(010)": 0.949, "(110)": 0.906, "(101)": 0.423, "(011)": 0.829, "(111)": 0.795, "mean over all planes": 0.613}, "area_of_both_spins_per_A2": 25.0, "mean_speed_1e5_m_s": 7.03, "states_per_eV_and_atom": 0.298}}, "mean_rho_lambda": {"range_across_methods_as_percent_of_their_mean": 5.9, "over_copper's_in_the_same_functional": {"r²SCAN": 1.83, "PBEsol": 1.79, "RPBE": 1.79, "r²SCAN with spin–orbit coupling": 1.83, "LAK": 1.84, "TASK": 1.82, "HSE06": 1.86}}, "sheets_in_r²SCAN_at_0_K_with_at_least_1_percent_of_the_area": [{"copies": 1, "form": "open", "percent_of_the_area": 32.0, "mean_speed_1e5_m_s": 4.29}, {"copies": 1, "form": "open", "percent_of_the_area": 21.0, "mean_speed_1e5_m_s": 3.86}, {"copies": 2, "form": "open", "percent_of_the_area": 24.0, "mean_speed_1e5_m_s": 5.57}, {"copies": 2, "form": "open", "percent_of_the_area": 24.0, "mean_speed_1e5_m_s": 5.62}], "percent_of_the_projected_states_within_0.1_eV_of_the_Fermi_level_in_r²SCAN": {"Co s": 2, "Co p": 2, "Co d": 75, "Ge s": 3, "Ge p": 18}, "notes_on_the_results": {"doubts": ["In HSE06 the program warned of a possible lower state, with a gap or unpaired spins, though true metals can get that warning too. A search of the primitive cell found one 96 meV an atom lower, with moments of up to 1.50 µB. All other HSE06 values here are of the higher state. In HSE06 the lower one's mean ρλ is 17.1e-16 Ω m², or 1.4 times the higher one's. Hybrids tend to overstate metals' magnetism, and no finer mesh was tried, so the real crystal may have no such state."]}, "run_times": ["r²SCAN relaxation of the crystal, with a search for lower electronic states, in the DFT code (8 atoms): 502 s on 32 vCPUs (Intel Xeon).", "PBEsol relaxation of the crystal, with a search for lower electronic states, in the DFT code (8 atoms): 308 s on 32 vCPUs (AMD EPYC 9755).", "RPBE relaxation of the crystal, with a search for lower electronic states, in the DFT code (8 atoms): 192 s on 32 vCPUs (AMD EPYC).", "r²SCAN Fermi surface, in the DFT code (8 atoms): 69 s on 16 vCPUs (AMD EPYC).", "PBEsol Fermi surface, in the DFT code (8 atoms): 21 s on 16 vCPUs (AMD EPYC 9R45).", "RPBE Fermi surface, in the DFT code (8 atoms): 39 s on 16 vCPUs (Intel Xeon 6975P-C).", "r²SCAN with spin–orbit coupling Fermi surface, in the DFT code (8 atoms): 251 s on 16 vCPUs (Intel Xeon 6975P-C).", "LAK Fermi surface, in the DFT code (8 atoms): 92 s on 16 vCPUs (AMD EPYC 9755).", "TASK Fermi surface, in the DFT code (8 atoms): 124 s on 16 vCPUs (Intel Xeon).", "HSE06 Fermi surface, in the DFT code (8 atoms): 279 s on 16 vCPUs (AMD EPYC 9755).", "HSE06 Fermi surface after a search for lower electronic states, in the DFT code (8 atoms): 3,665 s on 16 vCPUs (AMD EPYC 9755)."]}